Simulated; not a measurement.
{"series": "Adsorption of HBr on α-Al₂O₃(0001), beyond DFT", "what_changes": "how the surface is ended", "about": "These values are gathered from the members' own records, and the series may have further members that aren't given here. A pair of members is compared in the methods that have both. The methods disagree on it if two put it in opposite orders, each by more than any stated margin, and it's otherwise too close to tell if one is within that margin. Signs are counted likewise. A percentage is null where the mean size is within the margin. Agreement between methods doesn't show that they're right.", "quantities": [{"quantity": "adsorption energy, in eV", "methods_and_checks": ["Plane-wave PAW DFT, with one adsorbate in a periodic slab's cell. A learned potential proposed the poses, r²SCAN+rVV10 relaxed the best, and the other functionals took its lowest structure, which they relaxed again on metals and left as it was elsewhere, so another form may be lower in them. Each value is for the lowest structure found in which the adsorbate stays whole, counted from the clean slab and the free adsorbate, and is negative for binding. A member that reacted in every start, or in effect in its lowest structure, is missing. Reactions weren't searched for and no barrier was calculated, so a member with no remark on a lower product may be only metastable too. Members can also differ in their cell, as each one's coverage shows, and unlike surfaces in their slab's thickness and in how fully they're ended. The methods beyond DFT are single points on r²SCAN+rVV10's structures. The RPA takes the whole slab and PBEsol's orbitals, and rSE adds renormalised single excitations. A CCSD(T)-corrected value is RPA+rSE's on the slab, or failing that r²SCAN+rVV10's, plus CCSD(T)'s difference from it on a capped cluster."], "members": [{"member": "fluorinated α-Al₂O₃(0001), with 15.3 bridging F per nm²", "note": "0.7 per nm²; no bond to the surface; in r²SCAN+rVV10 its class is unchecked against measurements; in RPA+rSE its class is unchecked against measurements", "RPA+rSE": -0.13, "RPA": -0.1, "r²SCAN+rVV10": -0.16, "rev-vdW-DF2": -0.13, "RPBE-D3": -0.17, "HSE06-D3": -0.21, "ωB97M-V": -0.16}, {"member": "hydroxylated α-Al₂O₃(0001), with 15.3 bridging OH per nm²", "note": "0.7 per nm²; no bond to the surface; the search also met a lower product of a reaction, at -1.19 eV in r²SCAN+rVV10; in r²SCAN+rVV10 its class is unchecked against measurements; in RPA+rSE its class is unchecked against measurements", "RPA+rSE": -0.29, "RPA": -0.19, "r²SCAN+rVV10": -0.31, "rev-vdW-DF2": -0.29, "RPBE-D3": -0.32, "HSE06-D3": -0.35, "ωB97M-V": -0.3}], "agreement": {"margin": 0.05, "all methods": {"on_each_member's_sign": {"agree": 2, "disagree": 0}, "on_each_pair's_order": {"agree": 1, "disagree": 0}}, "RPA against RPA+rSE": {"on_each_member's_sign": {"agree": 2, "disagree": 0}, "on_each_pair's_order": {"agree": 1, "disagree": 0}, "mean_difference": 0.065, "mean_absolute_difference_as_percent_of_the_mean_size": 31.0, "mean_absolute_difference_in_changes_between_members_as_percent_of_their_mean_size": 43.7}, "r²SCAN+rVV10 against RPA+rSE": {"on_each_member's_sign": {"agree": 2, "disagree": 0}, "on_each_pair's_order": {"agree": 1, "disagree": 0}, "mean_difference": -0.025, "mean_absolute_difference_as_percent_of_the_mean_size": 11.9, "mean_absolute_difference_in_changes_between_members_as_percent_of_their_mean_size": 6.2}, "rev-vdW-DF2 against RPA+rSE": {"on_each_member's_sign": {"agree": 2, "disagree": 0}, "on_each_pair's_order": {"agree": 1, "disagree": 0}, "mean_difference": 0.0, "mean_absolute_difference_as_percent_of_the_mean_size": 0.0, "mean_absolute_difference_in_changes_between_members_as_percent_of_their_mean_size": 0.0}, "RPBE-D3 against RPA+rSE": {"on_each_member's_sign": {"agree": 2, "disagree": 0}, "on_each_pair's_order": {"agree": 1, "disagree": 0}, "mean_difference": -0.035, "mean_absolute_difference_as_percent_of_the_mean_size": 16.7, "mean_absolute_difference_in_changes_between_members_as_percent_of_their_mean_size": 6.2}, "HSE06-D3 against RPA+rSE": {"on_each_member's_sign": {"agree": 2, "disagree": 0}, "on_each_pair's_order": {"agree": 1, "disagree": 0}, "mean_difference": -0.07, "mean_absolute_difference_as_percent_of_the_mean_size": 33.3, "mean_absolute_difference_in_changes_between_members_as_percent_of_their_mean_size": 12.5}, "ωB97M-V against RPA+rSE": {"on_each_member's_sign": {"agree": 2, "disagree": 0}, "on_each_pair's_order": {"agree": 1, "disagree": 0}, "mean_difference": -0.02, "mean_absolute_difference_as_percent_of_the_mean_size": 9.5, "mean_absolute_difference_in_changes_between_members_as_percent_of_their_mean_size": 12.5}}}]}